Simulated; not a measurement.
{"property": "binding of a point defect to a dislocation", "host": "Nb", "host_structure": "bcc", "dislocation": "1/2⟨111⟩ 71° mixed dislocation", "burgers_vector": "1/2⟨111⟩, 2.83 Å long", "line": "⟨111⟩", "glide_plane": "{110}", "defect": "V in place of Nb", "series": ["Substitutes for Nb, and its vacancy, at the 1/2⟨111⟩ 71° mixed dislocation in Nb, by defect", "V in place of Nb at the dislocations of Nb, by dislocation", "Substitutional V at the 1/2⟨111⟩ 71° mixed dislocation in bcc elements, by host"], "definition": "The defect's energy in the perfect crystal less that at its best place found at the core, each over the same cell without it, so that a positive value means attraction. The defect is defined by the atoms added and removed, and may take any shape.", "cell": "A periodic cell of 414 atoms, 8.5 Å long along the line, has two straight dislocations of opposite sign. Each lies 19 Å from the nearest other, and the cell was strained to cancel its mean normal stresses across the line, which leaves shear stresses of up to 0.2 GPa. One dislocation takes the defect.", "method": "Plane-wave PAW DFT in our DFT code, at 0 K, with no vibrations or spin–orbit coupling. Every run has a cutoff of 330 eV (the middle of its fade, and below the program's default for many elements) and Gaussian smearing of 0.25 eV. PBEsol relaxed the structures, at its own lattice. The values in r²SCAN and RPBE are single points on those, scaled to each one's own volume. Each supercell's energy follows our DFT code's search for lower electronic states, magnetic ones included. The reference is a perfect supercell of 216 atoms with the same length along the line. Forces are under 0.02 eV/Å, with the atoms over 11 Å across the line from the defect held, on a 1×1×2 k-mesh that is shifted by a quarter step. Half-shifted meshes of 2×2×7 and 3×3×7 in the two cells, run from the same moments with no new search, change PBEsol's binding by +0.01 eV, which is added to each method's value. They also decide between places within 0.08 eV.", "search": "At the core the learned potential PET-OMat made 32 relaxations, from unlike sites and from random leaps. DFT relaxed 4 structures: the lowest of those and some sites picked for their strain or bonding. The perfect crystal was searched likewise, with 1 in DFT.", "known_errors": "This kind of calculation narrowly missed its check against measurements. r²SCAN gave 9 of 13 bindings within a factor of 1.5 (median error 18%), while H in Al, N in Fe, O in Ta and Ag in Al were 36 to 70% too weak. Differences between like cases had 13 of 16 signs right, but a median error of 53%, where 50% was allowed. That covers only the hosts Al, Fe, Ni, Cu, Ag, Ta and W. In a test with embedded-atom potentials, this cell bound a vacancy 14% more strongly in W and 15% more strongly in Fe than a cell over twice as wide. In 5 DFT repeats, a line at least half as long again changed the binding by 0.015 eV (3%) on average. In 11 random cases, a search twice as wide and from another seed changed none by over 0.03 eV (3%). On nine bindings in Al, Cu, Mo and W, eight of them in smaller cells, r²SCAN in VASP differed by 0.012 eV (2%) on average, and by at most 0.035 eV (9%). On 27 in Al, Nb and Ta it differed by 0.029 eV (4%) on average, and most for Fe, whose moments differed too: by 0.12 eV (14%) in Ta, and by 0.23 eV in Nb, where our DFT code found no binding. In 58 tests of r²SCAN, PBEsol and RPBE on small cells, these settings gave forces within 0.5% of those at 600 eV with the default cores.", "doubts": ["Some of these results are doubtful; see the notes after them."], "binding_energy_eV": {"PBEsol": 0.47, "r²SCAN": 0.37, "RPBE": 0.43}, "agreement": "All find attraction. They span 0.10 eV, or 24% of their mean size.", "by_place": {"about": "PBEsol's binding at each unlike place that it relaxed, on the relaxations' mesh, plus the finer meshes' change of the best place's binding. So the other rows can be 0.1 eV off.", "columns": ["x from the core's middle (Å)", "y", "the clean site's volume (% over the crystal's)", "nearest atoms", "binding (eV)"], "rows": [[1.3, -0.7, -4.1, "9 Nb at 2.45–3.01 Å", 0.47], [-3.7, -0.5, -0.9, "9 Nb at 2.48–3.09 Å", 0.19], [14.1, 0.1, -0.1, "14 Nb at 2.77–3.27 Å", 0.0, "between the dislocations"], [1.6, 1.9, 10.0, "11 Nb at 2.69–3.32 Å", -0.25]]}, "structures_in_PBEsol": {"about": "Of the main states. Atoms are given in Å from the guest, with z along the line, and at the core y normal to {110}. The crystal's nearest neighbours are 2.83 Å apart. A Löwdin charge depends on its basis, and suits only a comparison of the two places.", "clean_core": {"atoms_unlike_the_crystal's_by_common_neighbour_analysis_in_2.83_ang_of_line": {"other": 4}}, "at_the_core": {"ang_from_the_core's_middle": 1.5, "side": "the extra half-plane's (compressed)", "clean_site's_Voronoi_volume_percent_over_the_crystal's": -4.1, "nearest_atoms": "9 Nb at 2.45–3.01 Å", "ang_off_its_site": 0.1, "host_atoms_that_moved_over_0.3_bonds": 0, "Lowdin_charge_e": 0.33, "moment_added_to_the_cell_muB": 0.0, "atoms": ["V 0.00 0.00 0.00", "Nb 2.29 0.36 0.80", "Nb -2.29 0.13 -0.91", "Nb 1.34 -2.17 -1.00", "Nb -1.21 -2.29 0.94", "Nb -0.03 0.07 -2.80", "Nb -0.02 0.06 2.81", "Nb 0.23 2.52 -1.26", "Nb 0.20 2.53 1.50", "Nb -2.36 0.12 1.86", "Nb 2.36 0.36 -2.00", "Nb 1.34 -2.19 1.81", "Nb -1.22 -2.30 -1.87", "Nb -2.81 2.62 0.30", "Nb 3.17 2.79 -0.26"]}, "in_the_perfect_crystal": {"nearest_atoms": "14 Nb at 2.79–3.24 Å", "ang_off_its_site": 0.0, "host_atoms_that_moved_over_0.3_bonds": 0, "Lowdin_charge_e": 0.37, "moment_added_to_the_cell_muB": 0.0, "atoms": ["V 0.00 0.00 0.00", "Nb -1.31 -2.28 0.93", "Nb -2.63 0.00 -0.93", "Nb 1.31 2.28 -0.93", "Nb 1.32 -2.28 -0.93", "Nb 2.63 0.00 0.93", "Nb -1.31 2.28 0.93", "Nb 0.00 0.00 -2.80", "Nb 0.00 0.00 2.80", "Nb -1.32 -2.29 -1.87", "Nb 1.32 -2.29 1.87", "Nb -2.64 0.00 1.87", "Nb 2.65 0.00 -1.87", "Nb -1.32 2.29 -1.87", "Nb 1.32 2.29 1.87"]}}, "notes_on_the_results": {"doubts": ["The defect's moment in the perfect crystal is 1.7 μB in r²SCAN, but its structure was relaxed with 0.0."]}, "run_times": ["PBEsol relaxation of the host alone in the dipole's cell, with a search for lower electronic states, in our DFT code (414 atoms): 89 s on one H100.", "a search of a defect's sites and shapes, with the learned potential PET-OMat, 2 runs (216 to 414 atoms): 65 to 90 s each on 16 vCPUs (AMD EPYC 9755, Intel Xeon).", "PBEsol relaxation of the defect in the dipole's cell, with a search for lower electronic states, in our DFT code, 4 runs (414 atoms): 93 to 119 s each on one H100.", "PBEsol single point of the host alone in the dipole's cell, on a finer mesh, in our DFT code (414 atoms): 35 s on one H100.", "PBEsol single point of the defect in the dipole's cell, on a finer mesh, in our DFT code (414 atoms): 36 s on one H100.", "r²SCAN single point of the defect in the dipole's cell, with a search for lower electronic states, in our DFT code (414 atoms): 168 s on one H100.", "r²SCAN single point of the host alone in the dipole's cell, with a search for lower electronic states, in our DFT code (414 atoms): 125 s on one H100.", "RPBE single point of the defect in the dipole's cell, with a search for lower electronic states, in our DFT code (414 atoms): 100 s on one H100.", "RPBE single point of the host alone in the dipole's cell, with a search for lower electronic states, in our DFT code (414 atoms): 71 s on one H100.", "PBEsol relaxation of the host alone in the perfect supercell, with a search for lower electronic states, in our DFT code (216 atoms): 707 s on 16 vCPUs (AMD EPYC).", "PBEsol relaxation of the defect in the perfect supercell, with a search for lower electronic states, in our DFT code (216 atoms): 31 s on one H100.", "PBEsol single point of the host alone in the perfect supercell, on a finer mesh, in our DFT code (216 atoms): 22 s on one H200.", "PBEsol single point of the defect in the perfect supercell, on a finer mesh, in our DFT code (216 atoms): 22 s on one H100.", "r²SCAN single point of the defect in the perfect supercell, with a search for lower electronic states, in our DFT code (216 atoms): 45 s on one H100.", "r²SCAN single point of the host alone in the perfect supercell, with a search for lower electronic states, in our DFT code (216 atoms): 1,597 s on 16 vCPUs (AMD EPYC).", "RPBE single point of the defect in the perfect supercell, with a search for lower electronic states, in our DFT code (216 atoms): 34 s on one H100.", "RPBE single point of the host alone in the perfect supercell, with a search for lower electronic states, in our DFT code (216 atoms): 891 s on 16 vCPUs (AMD EPYC)."]}